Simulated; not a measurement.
{"material": "amorphous Si₇₉Al₂₁ oxide", "family": "silicate, aluminate and oxynitride glasses", "design": {"Al": 21, "Mg": 0, "Sr": 0, "La": 0, "Y": 0, "Sc": 0, "Ta": 0, "Ti": 0, "nitrogen": 0}, "nominal_atomic_percent": {"Si": 27.29, "Al": 7.25, "O": 65.46}, "method": "One small cell of this glass, which a learned potential quenched from the melt. r²SCAN in the DFT code relaxed the atoms without spin, in a cell whose volume the potential had set, and HSE06 was run on the result. A gap lies between a cell's highest filled and lowest empty levels at Γ, so tail and defect states count. The formation energy is from the elements' crystals and O₂ and N₂ molecules, with no correction. The quench is many orders of magnitude faster than any real melt's, and the glass has no hydrogen or pores, so a deposited film may be denser or lighter. This composition may crystallise or unmix when it is really melted.", "check_against_measurements": "None of these values has been checked against measurements.", "atoms_in_the_cell": {"Al": 6, "O": 53, "Si": 22}, "shows_crystalline_order": false, "formation_energy_ev_per_atom": -2.93, "r2scan_gap_ev": 4.969, "hse06_gap_ev": 6.083, "relaxation": {"converged": true, "steps": 5, "energy_change_ev": -0.08, "largest_force_left_ev_per_angstrom": 0.025}, "structure_from_the_learned_potential": {"cubic_cell_side_angstrom": 10.588, "positions_angstrom": {"Al": [[9.183, 1.945, 8.758], [10.293, 5.562, 2.014], [8.803, 1.372, 3.287], [7.362, 5.717, 1.698], [2.986, 4.31, 6.896], [5.564, 4.351, 5.675]], "O": [[8.597, 3.327, 9.636], [7.114, 1.613, 2.475], [0.36, 5.104, 3.647], [7.478, 0.04, 0.299], [6.355, 7.085, 1.99], [0.062, 6.788, 7.045], [3.936, 0.597, 7.272], [6.376, 8.107, 9.502], [4.55, 9.471, 5.342], [2.072, 8.899, 4.902], [6.204, 7.101, 7.129], [3.784, 3.959, 5.174], [3.886, 1.339, 4.721], [5.717, 9.726, 2.086], [2.026, 9.405, 7.505], [10.32, 5.153, 9.057], [10.208, 2.603, 3.237], [4.355, 7.956, 0.64], [8.92, 4.341, 5.091], [0.884, 7.415, 9.487], [2.269, 2.845, 3.149], [8.671, 7.054, 5.351], [7.734, 5.836, 8.923], [9.307, 0.149, 2.149], [8.45, 1.467, 4.945], [6.536, 3.041, 6.106], [4.085, 7.12, 8.648], [1.222, 1.529, 1.18], [8.826, 5.504, 0.649], [3.81, 7.08, 5.862], [4.901, 3.111, 3.101], [9.963, 0.667, 10.146], [6.585, 4.172, 1.447], [2.073, 5.462, 7.82], [0.068, 2.051, 7.928], [4.114, 7.955, 3.292], [4.117, 9.621, 9.275], [1.203, 0.706, 5.909], [8.488, 8.132, 7.769], [0.677, 3.244, 5.58], [9.408, 8.761, 0.22], [0.4, 7.08, 1.497], [2.485, 2.723, 7.236], [6.547, 5.466, 4.784], [8.026, 1.406, 7.616], [4.663, 5.022, 7.125], [1.192, 9.533, 0.472], [8.53, 5.805, 3.018], [0.546, 4.113, 1.312], [6.229, 0.558, 5.908], [10.3, 9.125, 6.068], [2.104, 0.697, 9.352], [5.369, 1.651, 0.917]], "Si": [[7.243, 7.296, 8.377], [3.036, 10.381, 8.349], [8.865, 4.902, 9.696], [1.24, 9.681, 6.086], [4.649, 6.671, 7.196], [0.356, 8.109, 0.285], [5.16, 8.142, 2.046], [10.341, 3.889, 4.462], [1.087, 2.138, 6.725], [3.598, 8.312, 4.795], [3.614, 2.773, 4.034], [0.766, 6.197, 8.379], [9.035, 10.28, 0.627], [4.743, 8.201, 9.685], [7.389, 1.669, 6.17], [6.362, 0.428, 1.395], [9.511, 7.788, 6.535], [0.984, 2.825, 2.126], [5.958, 2.818, 1.947], [4.652, 0.399, 5.831], [1.052, 0.483, 10.551], [8.131, 5.711, 4.614]]}}, "structure_relaxed_by_dft": {"cubic_cell_side_angstrom": 10.588, "positions_angstrom": {"Al": [[9.167, 1.975, 8.74], [10.335, 5.567, 2.016], [8.818, 1.35, 3.298], [7.388, 5.723, 1.722], [2.982, 4.316, 6.878], [5.553, 4.372, 5.628]], "O": [[8.592, 3.326, 9.663], [7.122, 1.571, 2.486], [0.389, 5.088, 3.646], [7.49, 0.033, 0.28], [6.342, 7.075, 1.984], [0.028, 6.743, 7.044], [3.973, 0.589, 7.303], [6.36, 8.072, 9.521], [4.52, 9.508, 5.322], [2.049, 8.868, 4.917], [6.205, 7.083, 7.145], [3.763, 3.999, 5.135], [3.876, 1.383, 4.769], [5.705, 9.715, 2.031], [2.059, 9.401, 7.515], [10.339, 5.127, 9.072], [10.189, 2.614, 3.221], [4.319, 7.929, 0.64], [8.918, 4.371, 5.101], [0.872, 7.418, 9.468], [2.256, 2.831, 3.139], [8.655, 7.072, 5.371], [7.754, 5.835, 8.934], [9.309, 0.133, 2.141], [8.455, 1.488, 4.953], [6.502, 3.045, 6.049], [4.075, 7.148, 8.627], [1.216, 1.532, 1.169], [8.838, 5.516, 0.656], [3.83, 7.112, 5.858], [4.895, 3.085, 3.096], [9.965, 0.647, 10.135], [6.652, 4.141, 1.531], [2.071, 5.466, 7.798], [0.063, 2.071, 7.927], [4.107, 7.961, 3.29], [4.122, 9.63, 9.32], [1.199, 0.689, 5.931], [8.484, 8.131, 7.794], [0.643, 3.237, 5.587], [9.404, 8.737, 0.226], [0.441, 7.079, 1.489], [2.488, 2.724, 7.197], [6.547, 5.49, 4.75], [7.997, 1.449, 7.612], [4.656, 5.029, 7.106], [1.192, 9.528, 0.46], [8.564, 5.846, 3.03], [0.555, 4.11, 1.292], [6.236, 0.546, 5.895], [10.297, 9.124, 6.122], [2.11, 0.704, 9.35], [5.4, 1.658, 0.91]], "Si": [[7.243, 7.28, 8.389], [3.058, 10.381, 8.366], [8.88, 4.9, 9.712], [1.242, 9.663, 6.11], [4.645, 6.675, 7.191], [0.363, 8.1, 0.277], [5.143, 8.127, 2.033], [10.328, 3.899, 4.464], [1.076, 2.133, 6.718], [3.59, 8.337, 4.791], [3.601, 2.783, 4.028], [0.755, 6.184, 8.377], [9.042, 10.261, 0.616], [4.731, 8.187, 9.691], [7.365, 1.683, 6.159], [6.374, 0.426, 1.376], [9.498, 7.78, 6.56], [0.971, 2.828, 2.117], [5.983, 2.792, 1.968], [4.654, 0.425, 5.844], [1.054, 0.477, 10.545], [8.134, 5.734, 4.614]]}}, "run_times": ["a learned potential's quench at 7 K/ps in LAMMPS, 4 melts to a run, 4 runs (400 to 402 atoms): 3,834 to 3,898 s each on 4 vCPUs (AMD EPYC).", "a learned potential's quench of 6 small cells in LAMMPS (81 atoms): 291 s on 4 vCPUs (AMD EPYC).", "r²SCAN relaxation, 6 runs (81 atoms): 17 to 79 s each on 16 vCPUs (AMD EPYC, Intel Xeon).", "r²SCAN single point, 6 runs (81 atoms): 5 to 12 s each on 16 vCPUs (AMD EPYC).", "HSE06 single point, 6 runs (81 atoms): 13 to 28 s each on 16 vCPUs (AMD EPYC, Intel Xeon)."]}